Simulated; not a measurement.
{"material": "I-42m Cu₂ZnSiTe₄(001) on F-43m InAs(100)", "family": "junctions of semiconductors and insulators", "design": {"substrate": "InAs", "film": "Cu2ZnSiTe4", "fit": 1}, "method": "One abrupt interface between two stoichiometric slabs in vacuum, at 0 K, with the film strained to the substrate. Indices are on the axes of each space group's standard setting. Each crystal was relaxed beforehand in r²SCAN+rVV10 in VASP. The learned potential PET-MAD ranked its faces and endings, and with D3 chose the arrangement, and but for magnetic metals and some other magnets set the film's thinning and inner displacements and each slab's far face, which DFT holds as they are. r²SCAN+rVV10 in our DFT code (PAW, 480 eV, dipole correction) relaxed up to 6 Å on each side of the interface, and the same atoms of each slab alone, for up to three pairs of endings. The values are those of the pair with the highest work of separation less the cost of its two cuts, which is the potential's less what the bare slabs gain in DFT. Band edges are those of the unstrained bulk crystals in HSE06, plus any spin–orbit shift from r²SCAN in VASP, lined up by the atoms' potentials in each slab's middle, and followed to the interface along any field there.", "check_against_measurements": {"summary": "The valence offsets were compared with published measurements on 103 pairs, whatever face was measured, and the conduction offsets on 40, many of them derived from measured gaps. They were 0.91 and 0.93 eV off (root mean square). Half of the valence offsets were within 0.38 eV, but 19 missed by over 1 eV, and the worst by 3.9 eV. Sorted afterwards, those with a face that is said to be made neutral by a partly filled plane, or with a warning of a field, did no better than predicting no change, and those with a gap of over 6 eV were about 1.2 eV off. The work and the dipole are unchecked. About a fifth of the library was added after this comparison: most of its magnets, ordered alloys and semimetals, every crystal of over 24 atoms, and those with Pr, Nd or a noble gas.", "properties": {"valence offset": {"bar": "missed, with a mean error in a change of 0.92 eV, against a bar of 0.35 and 1.76 for predicting no change", "least_change_taken_as_resolved": "0.95 eV"}, "conduction offset": {"bar": "missed, with a mean error in a change of 0.70 eV, against a bar of 0.35 and 1.42 for predicting no change", "least_change_taken_as_resolved": "0.95 eV"}}}, "warnings": ["Nothing tests how far the two crystals would react in time, or whether this interface could be grown. Other faces, endings or oxygen contents can give very different values."], "caution": "Some of these results are doubtful; see the notes after them.", "substrate": {"formula": "InAs", "space_group": "F-43m", "lattice_lengths_A": [6.088, 6.088, 6.088], "face": "(100)", "cells_in_the_ending": 2, "outer_planes_before_relaxing": "In, As₂ at 1.5 Å", "on_the_relaxed_bare_face": "each element's outermost atom lies at a depth of 0.0 Å for In and 0.2 Å for As", "hse06_gap_eV": 0.29, "r2scan_rvv10_gap_without_spin_orbit_coupling_eV": 0.12, "spin_orbit_coupling_included": true, "bare_ionisation_energy_eV": 4.78, "bare_electron_affinity_eV": 4.49}, "film": {"formula": "Cu2ZnSiTe4", "space_group": "I-42m", "lattice_lengths_A": [5.952, 5.952, 11.845], "face": "(001)", "cells_in_the_ending": 1, "outer_planes_before_relaxing": "Cu, Te₂ at 1.4 Å, ZnSi at 3.0 Å (the cut goes through a plane of Cu₂, and leaves it partly filled, with Cu)", "on_the_relaxed_bare_face": "each element's outermost atom lies at a depth of 0.0 Å for Cu, 0.1 Å for Te, 1.6 Å for Zn and 1.7 Å for Si", "note": "The lattice lengths are the unstrained crystal's, and the bare levels the strained film's.", "hse06_gap_eV": 0.88, "r2scan_rvv10_gap_without_spin_orbit_coupling_eV": 0.5, "spin_orbit_coupling_included": true, "bare_ionisation_energy_eV": 4.76, "bare_electron_affinity_eV": 3.88}, "fit": "1 cell of Cu₂ZnSiTe₄(001) on 2 of InAs(100), with [100] along [001], in 37.1 Å² and 64 atoms; the film is strained by +2.3% and +2.3% in the plane and −2.9% along its normal", "values": {"valence_offset_eV": -0.47, "conduction_offset_eV": 0.12, "work_of_separation_J_per_m2": 1.13, "shortest_distance_across_A": 2.36, "interface_dipole_eV": -0.48, "alignment": "between types I and II, as the two conduction edges are nearly level"}, "standard_errors": {}, "definitions": {"valence_offset_eV": "The film's valence edge less the substrate's.", "conduction_offset_eV": "The film's conduction edge less the substrate's.", "work_of_separation_J_per_m2": "The energy to part the interface into two relaxed slabs, with the film still strained.", "shortest_distance_across_A": "The shortest distance between an atom of the substrate and one of the film.", "interface_dipole_eV": "How far joining raises the film's levels against the substrate's, from where a common vacuum level puts them."}, "search": ["the learned potential PET-MAD, with D3's dispersion, relaxed 32 placings of 2 pairs of endings, and has a work of separation of 1.13 J/m² for this one", "InAs(100) is made neutral by a partly filled outer plane, and ends, before relaxing and in 2 cells of its face, in In, As₂ at 1.5 Å", "Cu₂ZnSiTe₄ ends, before relaxing and in one cell of its face, in Cu, Te₂ at 1.4 Å, ZnSi at 3.0 Å (the cut goes through a plane of Cu₂, and leaves it partly filled, with Cu)"], "other_endings": ["in the same DFT with InAs ending in As, In₂ at 1.5 Å, which ranks 0.87 J/m² behind: valence offset +0.85 eV, conduction offset +1.44 eV, dipole −0.31 eV and work of separation 0.61 J/m², with a bare ionisation energy of 5.92 eV for InAs and Cu–As nearest across (its joined cell's furthest atom, of Cu, moved 0.86 Å; less sure, for charge in r²SCAN's own bands)"], "bonding": "shortest distance across 2.36 Å (Cu–As, the film's atom first); contacts within 1.17 times their covalent radii and 0.7 Å of both atoms' shortest: Cu–As 5.4 per nm² at 2.36 Å, Te–In 5.4 per nm² at 2.94–2.95 Å", "structure": {"cell_A": [[4.305, 4.305, 0.0], [-4.305, 4.305, 0.0], [0.0, 0.0, 60.48]], "symbols": "In As As In In As As In In As As In In As As In In As As In In As As In In As As In In As As In Cu Te Te Zn Si Te Te Cu Cu Te Te Zn Si Te Te Cu Cu Te Te Zn Si Te Te Cu Cu Te Te Zn Si Te Te Cu", "substrate_atoms": 32, "positions_from_the_learned_potential_A": [[-4.3, 4.3, 7.84], [1.82, 4.31, 7.97], [-1.81, 4.31, 7.97], [2.15, 2.16, 9.57], [-2.15, 2.15, 9.57], [-0.0, 2.15, 11.1], [0.0, 6.46, 11.1], [4.3, 4.3, 12.61], [-0.0, 4.3, 12.61], [2.15, 4.3, 14.13], [-2.15, 4.3, 14.13], [2.15, 2.15, 15.66], [-2.15, 2.15, 15.66], [-0.0, 2.15, 17.18], [0.0, 6.46, 17.18], [-4.3, 4.3, 18.7], [0.0, 4.3, 18.7], [2.15, 4.3, 20.22], [-2.15, 4.3, 20.22], [2.15, 2.15, 21.74], [2.15, 6.46, 21.74], [0.0, 2.15, 23.27], [0.0, 6.46, 23.27], [-4.3, 4.3, 24.79], [0.0, 4.3, 24.79], [2.15, 4.32, 26.3], [-2.15, 4.29, 26.3], [2.15, 2.15, 27.78], [2.15, 6.45, 27.84], [0.03, 1.93, 29.35], [-0.04, 6.66, 29.34], [-0.0, 4.3, 30.36], [-0.01, 4.3, 52.64], [0.11, 1.9, 52.55], [-0.14, 6.7, 52.55], [2.14, 6.45, 51.07], [2.14, 2.14, 51.0], [-2.15, 4.37, 49.5], [2.13, 4.23, 49.51], [4.29, 4.29, 48.13], [-0.01, 4.3, 48.13], [0.07, 6.45, 46.76], [-0.09, 2.14, 46.76], [2.14, 2.15, 45.26], [2.14, 6.45, 45.25], [2.14, 4.38, 43.75], [-2.16, 4.22, 43.75], [-0.01, 4.29, 42.38], [4.3, 4.3, 42.38], [0.07, 2.14, 41.0], [-0.09, 6.45, 41.0], [2.14, 6.46, 39.5], [2.14, 2.15, 39.5], [-2.16, 4.38, 37.99], [2.14, 4.22, 38.0], [4.29, 4.29, 36.62], [-0.01, 4.3, 36.62], [0.08, 6.45, 35.24], [-0.1, 2.15, 35.24], [-2.16, 6.45, 33.78], [2.15, 6.45, 33.72], [2.24, 4.34, 32.25], [-2.26, 4.25, 32.25], [4.3, 4.3, 30.69]], "relaxed_positions_A": [[-4.3, 4.3, 7.84], [1.82, 4.31, 7.97], [-1.81, 4.31, 7.97], [2.15, 2.16, 9.57], [-2.15, 2.15, 9.57], [-0.0, 2.15, 11.1], [0.0, 6.46, 11.1], [4.3, 4.3, 12.61], [0.0, 4.3, 12.61], [2.15, 4.3, 14.13], [-2.15, 4.3, 14.13], [2.15, 2.15, 15.66], [-2.15, 2.15, 15.66], [0.0, 2.15, 17.18], [0.0, 6.46, 17.18], [-4.3, 4.3, 18.7], [0.0, 4.3, 18.7], [2.15, 4.3, 20.22], [-2.15, 4.3, 20.22], [2.15, 2.15, 21.74], [2.15, 6.46, 21.74], [0.0, 2.15, 23.27], [0.0, 6.46, 23.27], [-4.3, 4.3, 24.79], [0.0, 4.3, 24.79], [2.14, 4.32, 26.3], [-2.14, 4.28, 26.3], [2.15, 2.15, 27.78], [2.15, 6.45, 27.85], [0.03, 1.93, 29.35], [-0.04, 6.67, 29.35], [-0.0, 4.3, 30.36], [-0.0, 4.3, 52.66], [0.12, 1.9, 52.57], [-0.13, 6.7, 52.57], [2.15, 6.45, 51.09], [2.15, 2.15, 51.02], [-2.14, 4.37, 49.52], [2.13, 4.23, 49.52], [4.3, 4.3, 48.15], [-0.0, 4.3, 48.15], [0.07, 6.45, 46.77], [-0.09, 2.15, 46.78], [2.14, 2.15, 45.27], [2.14, 6.46, 45.27], [2.15, 4.38, 43.77], [-2.16, 4.23, 43.77], [-0.01, 4.3, 42.39], [4.3, 4.3, 42.39], [0.07, 2.14, 41.02], [-0.09, 6.45, 41.02], [2.14, 6.46, 39.52], [2.14, 2.15, 39.52], [-2.16, 4.38, 38.01], [2.15, 4.23, 38.02], [4.3, 4.3, 36.64], [-0.0, 4.3, 36.64], [0.08, 6.45, 35.27], [-0.09, 2.15, 35.27], [-2.16, 6.45, 33.78], [2.15, 6.45, 33.74], [2.24, 4.35, 32.27], [-2.25, 4.25, 32.26], [4.3, 4.3, 30.71]], "largest_force_eV_per_A": 0.012}, "notes_on_the_results": {"known_limit": "Our DFT code often warns that a k-mesh, which is shifted off Γ, lacks the crystal's symmetry. For 107 bulk crystals with that warning, the HSE06 gaps were within 0.1 eV of VASP's. Its effect on the slabs is untested. ", "warnings": ["InAs's bare levels, and so the dipole, are those of its partly filled plane, and may be far from a real surface's. So may the line-up, where the crystals hardly bond.", "r²SCAN all but closes InAs's gap, so its edges are less sure.", "Cu₂ZnSiTe₄'s bare levels, and so the dipole, are those of its partly filled plane, and may be far from a real surface's. So may the line-up, where the crystals hardly bond.", "Alone, the slab of InAs has rearranged, moving an atom of In by 1.2 Å. Its bare levels are that slab's, and the work is measured against it."]}, "run_times": ["structure search with the learned potential PET-MAD and D3 (64 atoms): 122 s on 16 vCPUs (AMD EPYC).", "r²SCAN+rVV10 potentials and edges of a bulk crystal in our DFT code, 2 runs (2 to 8 atoms): 4 to 8 s each on 16 vCPUs (AMD EPYC).", "HSE06 band edges of a bulk crystal in our DFT code, 2 runs (2 to 8 atoms): 6 to 17 s each on 16 vCPUs (AMD EPYC).", "r²SCAN+rVV10 relaxation of a slab in our DFT code, 5 runs (32 to 64 atoms): 38 to 319 s each on 16 vCPUs (AMD EPYC, Intel Xeon).", "r²SCAN+rVV10 single point of a slab in our DFT code, 5 runs (32 to 64 atoms): 20 to 117 s each on 16 vCPUs (AMD EPYC, Intel Xeon)."]}